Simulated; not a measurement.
{"material": "amorphous As₄₁Ge₁₄Se₄₅", "family": "chalcogenide glasses", "design": {"Ge": 14, "As": 41, "Sb": 0, "Si": 0, "Ga": 0, "chalcogens": {"Se": 100}}, "nominal_atomic_percent": {"As": 41, "Ge": 14, "Se": 45.0}, "method": "One small cell of this glass, which a learned potential quenched from the melt. r²SCAN-D3 in the DFT code relaxed the atoms without spin, in a cell whose volume the potential had set, and HSE06 was run on the result. A gap lies between a cell's highest filled and lowest empty levels at Γ. The gap without tail states leaves about four orbitals per hundred atoms out of each band. The formation energy is from the elements' crystals, with no correction. The quench is many orders of magnitude faster than any real melt's, and the glass has no hydrogen or pores, so a deposited film may be denser or lighter. This composition may crystallise or unmix when it is really melted. In tests r²SCAN-D3 lowered the potential's resting cells by 20 to 75 meV/atom, so the potential's structures are approximate.", "check_against_measurements": "None of these values has been checked against measurements.", "atoms_in_the_cell": {"As": 32, "Ge": 11, "Se": 35}, "shows_crystalline_order": false, "formation_energy_ev_per_atom": -0.048, "r2scan_gap_ev": 1.059, "r2scan_gap_without_tail_states_ev": 1.678, "hse06_gap_ev": 1.46, "hse06_gap_without_tail_states_ev": 2.173, "relaxation": {"converged": true, "steps": 14, "energy_change_ev": -1.635, "largest_force_left_ev_per_angstrom": 0.041}, "structure_from_the_learned_potential": {"cubic_cell_side_angstrom": 13.229, "positions_angstrom": {"As": [[0.806, 6.122, 7.709], [4.726, 1.795, 3.279], [1.875, 9.538, 11.408], [10.712, 4.004, 8.804], [9.926, 9.177, 0.405], [4.933, 11.594, 9.594], [9.035, 6.365, 2.602], [11.058, 5.892, 5.334], [4.135, 11.894, 4.393], [2.973, 0.888, 4.843], [11.885, 3.174, 3.198], [3.316, 6.335, 3.097], [1.564, 9.743, 3.78], [9.649, 0.453, 12.484], [5.48, 0.517, 10.708], [3.826, 3.285, 1.418], [5.473, 10.542, 11.786], [11.533, 3.818, 0.791], [12.454, 12.449, 9.628], [12.829, 11.24, 13.112], [6.191, 4.031, 8.048], [11.481, 10.735, 11.075], [5.321, 5.018, 2.423], [3.024, 10.158, 5.809], [1.422, 7.833, 13.216], [13.051, 9.129, 10.043], [2.8, 3.388, 7.58], [10.89, 7.631, 7.139], [3.571, 8.067, 1.242], [7.287, 11.132, 8.932], [0.048, 8.325, 6.757], [7.872, 5.871, 7.883]], "Ge": [[10.791, 0.886, 10.328], [6.817, 9.855, 5.732], [2.776, 6.502, 11.707], [7.833, 8.459, 3.173], [9.102, 3.734, 0.617], [13.203, 12.183, 6.267], [11.862, 6.172, 8.858], [3.391, 3.34, 9.999], [9.653, 2.722, 4.152], [10.545, 0.533, 6.902], [11.618, 1.421, 0.381]], "Se": [[12.991, 11.287, 4.1], [12.115, 7.155, 11.022], [0.429, 7.721, 4.464], [5.681, 8.375, 4.229], [9.111, 1.243, 8.66], [5.362, 3.754, 4.485], [8.372, 2.428, 12.003], [9.01, 9.734, 4.805], [12.028, 0.821, 2.64], [12.028, 2.962, 10.506], [5.697, 12.681, 12.857], [4.115, 1.457, 6.905], [10.95, 7.693, 2.036], [0.19, 0.298, 12.502], [1.946, 4.515, 2.25], [8.029, 2.652, 2.425], [7.664, 9.64, 1.152], [12.98, 4.629, 6.13], [8.257, 5.929, 0.359], [6.008, 12.113, 5.858], [11.226, 11.476, 7.587], [10.83, 11.27, 1.268], [3.038, 8.015, 9.893], [9.197, 4.367, 5.96], [8.96, 5.231, 9.912], [4.806, 6.626, 12.957], [5.558, 4.238, 10.387], [12.751, 1.298, 6.444], [6.761, 8.996, 7.943], [1.916, 11.525, 7.441], [9.187, 0.53, 4.989], [4.294, 5.274, 7.257], [7.775, 10.273, 11.125], [1.729, 4.451, 11.293], [3.16, 1.139, 10.877]]}}, "structure_relaxed_by_dft": {"cubic_cell_side_angstrom": 13.229, "positions_angstrom": {"As": [[0.563, 5.916, 7.697], [5.206, 1.835, 3.507], [2.145, 9.351, 11.316], [10.349, 4.227, 8.885], [10.205, 9.212, 0.366], [4.925, 11.25, 9.505], [9.097, 6.387, 2.597], [10.467, 6.611, 5.838], [4.053, 11.991, 4.324], [3.177, 1.037, 4.787], [11.944, 3.296, 2.959], [3.41, 6.209, 2.88], [1.514, 9.773, 4.07], [9.378, 0.441, 12.456], [5.423, 0.115, 10.735], [4.613, 3.245, 1.447], [5.52, 9.988, 11.592], [11.583, 3.846, 0.556], [12.408, 12.607, 9.757], [12.951, 11.253, 12.92], [6.049, 4.108, 8.215], [11.513, 10.65, 10.991], [5.66, 5.112, 2.723], [3.068, 10.345, 5.919], [1.726, 7.723, 13.174], [13.158, 9.014, 10.167], [2.732, 3.232, 7.591], [10.902, 8.039, 7.741], [3.988, 7.751, 0.975], [7.217, 10.864, 8.667], [0.122, 8.285, 7.094], [7.364, 6.22, 8.616]], "Ge": [[10.541, 0.901, 10.315], [6.832, 10.007, 5.39], [2.829, 6.198, 11.616], [7.902, 8.514, 2.968], [9.138, 3.766, 0.539], [0.034, 12.328, 6.42], [11.812, 6.188, 9.096], [3.276, 2.951, 10.002], [9.646, 3.147, 4.268], [10.471, 0.557, 6.802], [11.421, 1.423, 0.326]], "Se": [[13.178, 11.557, 4.197], [12.221, 7.101, 11.283], [0.386, 7.792, 4.742], [5.672, 8.671, 3.799], [8.969, 1.129, 8.549], [5.392, 3.848, 4.775], [8.151, 2.443, 12.029], [9.076, 9.742, 4.632], [12.276, 0.965, 2.461], [11.718, 3.002, 10.435], [5.46, 12.082, 12.796], [4.247, 1.501, 6.918], [10.997, 7.797, 2.189], [0.016, 0.366, 12.246], [2.447, 4.219, 1.919], [8.191, 2.621, 2.357], [7.922, 9.722, 0.937], [12.261, 4.897, 6.141], [8.353, 6.03, 0.349], [6.199, 12.289, 5.388], [11.214, 11.571, 7.556], [11.194, 11.22, 1.339], [3.015, 7.702, 9.744], [8.397, 5.547, 6.498], [8.832, 5.468, 10.335], [4.961, 6.153, 12.644], [5.441, 3.762, 10.532], [12.733, 1.422, 6.657], [6.399, 8.95, 7.425], [1.948, 11.615, 7.601], [9.437, 0.636, 4.759], [4.046, 5.266, 7.569], [7.83, 9.822, 10.747], [1.645, 4.198, 11.192], [3.1, 0.725, 10.807]]}}, "run_times": ["a learned potential's quench at 0.5 K/ps in LAMMPS, 4 melts to a run, 4 runs (400 atoms): 6,891 to 6,949 s each on 4 vCPUs (AMD EPYC).", "a learned potential's quench of 6 small cells in LAMMPS (78 atoms): 164 s on 4 vCPUs (AMD EPYC).", "r²SCAN-D3 relaxation, 6 runs (78 to 79 atoms): 145 to 352 s each on 16 vCPUs (AMD EPYC, Intel Xeon).", "r²SCAN-D3 single point, 6 runs (78 to 79 atoms): 10 to 34 s each on 16 vCPUs (AMD EPYC, Intel Xeon).", "HSE06 single point, 6 runs (78 to 79 atoms): 29 to 44 s each on 16 vCPUs (AMD EPYC)."]}